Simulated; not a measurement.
{"material": "Fm-3m ErAs(100) on Amm2 KNbO₃(100)", "family": "metals on semiconductors and insulators", "design": {"substrate": "KNbO3", "film": "ErAs", "fit": 1}, "method": "One abrupt interface between two stoichiometric slabs in vacuum, at 0 K, with the film strained to the substrate. Indices are on the axes of each space group's standard setting. Each crystal was relaxed beforehand in r²SCAN+rVV10 in VASP. The learned potential PET-MAD ranked its faces and endings, and with D3 chose the arrangement, and but for magnetic metals and some other magnets set the film's thinning and inner displacements and each slab's far face, which DFT holds as they are. r²SCAN+rVV10 in our DFT code (PAW, 480 eV, dipole correction) relaxed up to 6 Å on each side of the interface, and the same atoms of each slab alone, for up to three pairs of endings. The values are those of the pair with the highest work of separation less the cost of its two cuts, which is the potential's less what the bare slabs gain in DFT. Band edges are those of the unstrained bulk crystals in HSE06, plus any spin–orbit shift from r²SCAN in VASP, lined up by the atoms' potentials in each slab's middle, and followed to the interface along any field there.", "check_against_measurements": {"summary": "The barriers were compared with published measurements on 249 pairs, whatever face was measured and with a pair's two barriers related by its measured gap, and were 0.45 eV off for electrons and 0.53 for holes (root mean square), with the largest misses on wide gaps. Their differences between two substrates under one metal beat predicting none, though for electrons only narrowly without the gaps of over 5 eV, but those between two metals on one substrate didn't: they were 0.44 eV off against 0.38, though 70% of those measured at 0.2 eV or more had the right sign. The works were compared with those of 62 pairs, mostly from liquid drops on ceramics or glass and then raised by 28% (the median by which the solid metals' calculated surface energies exceed their liquids' measured surface tensions), and were 0.76 J/m² too high on average, most of all on nitrides, SiC and diamond, and their differences were worse than predicting none (1.04 against 0.54 J/m²). The dipole is unchecked. Where two metals' barriers were calculated to differ by 0.65 eV or more, the measured difference was typically a third of that, so a ranking of metals is the calculation's, and may not hold in real contacts. The 25 electron barriers that were calculated at 0.6 eV or less, with 1.5 eV or more for holes, were 0.5 eV too low on average. About a fifth of the library was added after this comparison: most of its magnets, ordered alloys and semimetals, every crystal of over 24 atoms, and those with Pr, Nd or a noble gas. Eleven electron barriers with those metals, seven of them Cr's, were then 0.77 eV off, or 0.43 without Cr on BN, which was 2.2 eV too low. Three more were stopped unfinished.", "properties": {"electron barrier": {"bar": "missed, with an error in a change of substrate of 0.63 eV, against a bar of 0.40 and 1.31 for predicting no change", "least_change_taken_as_resolved": "0.65 eV"}, "hole barrier": {"bar": "missed, with an error in a change of substrate of 0.80 eV, against a bar of 0.40 and 1.71 for predicting no change", "least_change_taken_as_resolved": "0.8 eV"}}, "failed": {"a barrier's change between two metals on one substrate": "an error of 0.44 eV, against a bar of 0.40 and 0.38 for predicting no change", "work of separation": "an error in a change of 1.04 J/m², against a bar of 0.45 and 0.54 for predicting no change"}}, "known_limit": "Against measurements of liquid metals on crystals with a gap, this method's works of separation did worse than predicting no change. They are those of ideal, clean faces, and can be many times the measured ones, above all on diamond, SiC and nitrides. Where our DFT code holds a lanthanide's 4f shell in the core, it uses pslibrary's PAW files with an added f projector. That projector was set by agreement with VASP, so a repeat in VASP isn't wholly independent.", "warnings": ["The 4f electrons of Er are held in the core, as for a trivalent atom, by pslibrary's PAW files with an added f projector that was set by agreement with VASP.", "Nothing tests how far the two crystals would react in time, or whether this interface could be grown. Other faces, endings or oxygen contents can give very different values."], "caution": "Some of these results are doubtful; see the notes after them.", "substrate": {"formula": "KNbO3", "space_group": "Amm2", "lattice_lengths_A": [3.965, 5.683, 5.701], "face": "(100)", "cells_in_the_ending": 2, "outer_planes_before_relaxing": "KO, Nb₂O₄ at 2.0 Å", "on_the_relaxed_bare_face": "each element's outermost atom lies at a depth of 0.0 Å for K, 0.1 Å for O and 1.8 Å for Nb", "hse06_gap_eV": 3.29, "r2scan_rvv10_gap_without_spin_orbit_coupling_eV": 2.38, "spin_orbit_coupling_included": true, "bare_ionisation_energy_eV": 5.46, "bare_electron_affinity_eV": 2.17}, "film": {"formula": "ErAs", "space_group": "Fm-3m", "lattice_lengths_A": [5.739, 5.739, 5.739], "face": "(100)", "cells_in_the_ending": 1, "outer_planes_before_relaxing": "ErAs, ErAs at 2.9 Å", "on_the_relaxed_bare_face": "each element's outermost atom lies at a depth of 0.0 Å for As and 0.2 Å for Er", "note": "The lattice lengths are the unstrained crystal's, and the bare levels the strained film's.", "bare_work_function_eV": 4.08}, "fit": "2 cells of ErAs(100) on 2 of KNbO₃(100), with [010] along [010], in 32.4 Å² and 70 atoms; the film is strained by −0.7% and −1.0% in the plane and +0.5% along its normal", "values": {"electron_barrier_eV": -0.02, "hole_barrier_eV": 3.31, "work_of_separation_J_per_m2": 0.59, "shortest_distance_across_A": 2.29, "interface_dipole_eV": 1.92}, "standard_errors": {"electron_barrier_eV": 0.2, "hole_barrier_eV": 0.2, "interface_dipole_eV": 0.2}, "definitions": {"electron_barrier_eV": "The substrate's conduction edge less the Fermi level.", "hole_barrier_eV": "The Fermi level less the substrate's valence edge.", "work_of_separation_J_per_m2": "The energy to part the interface into two relaxed slabs, with the film still strained.", "shortest_distance_across_A": "The shortest distance between an atom of the substrate and one of the film.", "interface_dipole_eV": "How far joining raises the film's levels against the substrate's, from where a common vacuum level puts them.", "standard_errors": "Rough allowances for tied endings, a field in a slab, charge in r²SCAN's bands or a semimetal's gap on the k-mesh. They aren't statistical, and leave out the method's own error."}, "search": ["the learned potential PET-MAD, with D3's dispersion, relaxed 32 placings, and has a work of separation of 0.69 J/m² for this one", "KNbO₃(100) is made neutral by a partly filled outer plane, and ends, before relaxing and in 2 cells of its face, in KO, Nb₂O₄ at 2.0 Å", "ErAs ends, before relaxing and in one cell of its face, in ErAs, ErAs at 2.9 Å", "the potential has no spin, and was given Y in place of Er"], "other_endings": [], "bonding": "shortest distance across 2.29 Å (Er–O, the film's atom first); contacts within 1.17 times their covalent radii and 0.7 Å of both atoms' shortest: Er–O 3.1 per nm² at 2.29 Å, As–K 3.1 per nm² at 2.96 Å", "structure": {"cell_A": [[-4.012, 4.025, 0.0], [-4.038, -4.025, 0.0], [0.0, 0.0, 48.0]], "symbols": "K O Nb O O Nb O O K O K O Nb O O Nb O O K O K O Nb O O Nb O O K O K O Nb O O Nb O O K O K O Nb O O Nb O O O K Er As Er As Er As Er As Er As Er As Er As Er As Er As Er As", "substrate_atoms": 50, "positions_from_the_learned_potential_A": [[-3.96, 0.06, 6.75], [-5.94, 2.1, 6.85], [-2.01, 2.01, 9.02], [-1.95, 0.15, 8.74], [-3.87, 2.07, 8.75], [-2.05, -2.05, 8.6], [-5.93, 0.02, 8.73], [-4.01, -1.91, 8.73], [-4.02, 0.01, 10.84], [-5.98, -1.95, 10.86], [-8.05, 0.0, 10.81], [-5.96, 2.08, 10.92], [-2.07, 1.95, 12.86], [-1.97, 0.06, 12.86], [-3.95, 2.06, 12.86], [-2.09, -2.08, 12.86], [-5.99, 0.06, 12.86], [-3.97, -1.97, 12.86], [-4.04, -0.01, 14.84], [-5.98, -1.95, 14.84], [-0.01, -0.01, 14.84], [-1.96, -1.95, 14.84], [-2.07, 1.95, 16.82], [-1.97, 0.06, 16.82], [-3.95, 2.06, 16.82], [-2.09, -2.08, 16.82], [-5.99, 0.06, 16.82], [-3.97, -1.97, 16.82], [-4.04, -0.01, 18.81], [-5.98, -1.95, 18.81], [-0.01, -0.01, 18.81], [-1.96, -1.95, 18.81], [-2.07, 1.95, 20.79], [-1.97, 0.06, 20.79], [-3.95, 2.06, 20.79], [-2.09, -2.08, 20.79], [-5.99, 0.06, 20.79], [-3.97, -1.97, 20.79], [-4.03, -0.01, 22.82], [-5.99, -1.96, 22.85], [-8.05, 0.0, 22.78], [-1.95, -1.94, 22.79], [-2.06, 1.96, 24.94], [-1.93, 0.03, 24.88], [-3.99, 2.1, 24.88], [-6.05, 2.0, 24.62], [-5.97, 0.14, 24.87], [-3.9, -1.96, 24.87], [-5.97, -1.94, 26.82], [-3.98, -3.97, 26.6], [-5.96, -1.93, 41.09], [-3.94, 0.08, 41.25], [-3.94, 0.08, 38.29], [-5.96, -1.93, 38.25], [-5.96, -1.93, 35.36], [-3.94, 0.08, 35.36], [-3.94, 0.08, 32.39], [-5.96, -1.93, 32.45], [-5.96, -1.93, 29.05], [-3.94, 0.08, 29.42], [-1.94, -1.93, 41.09], [-7.97, 0.08, 41.25], [-7.97, 0.08, 38.29], [-5.95, 2.09, 38.25], [-5.94, 2.09, 35.36], [-7.96, 0.08, 35.36], [-7.96, 0.08, 32.45], [-5.95, 2.09, 32.48], [-5.95, 2.09, 29.69], [-7.97, 0.08, 29.6]], "relaxed_positions_A": [[-3.96, 0.06, 6.75], [-5.94, 2.1, 6.85], [-2.01, 2.01, 9.02], [-1.95, 0.15, 8.74], [-3.87, 2.07, 8.75], [-2.05, -2.05, 8.6], [-5.93, 0.02, 8.73], [-4.01, -1.91, 8.73], [-4.02, 0.01, 10.84], [-5.98, -1.95, 10.86], [-8.05, 0.0, 10.81], [-5.96, 2.08, 10.92], [-2.07, 1.95, 12.86], [-1.97, 0.06, 12.86], [-3.95, 2.06, 12.86], [-2.09, -2.08, 12.86], [-5.99, 0.06, 12.86], [-3.97, -1.97, 12.86], [-4.04, -0.01, 14.84], [-5.98, -1.95, 14.84], [-0.01, -0.01, 14.84], [-1.96, -1.95, 14.84], [-2.07, 1.95, 16.82], [-1.97, 0.06, 16.82], [-3.95, 2.06, 16.82], [-2.09, -2.08, 16.82], [-5.99, 0.06, 16.82], [-3.97, -1.97, 16.82], [-4.04, -0.01, 18.81], [-5.98, -1.95, 18.81], [-0.01, -0.01, 18.81], [-1.96, -1.95, 18.81], [-2.07, 1.95, 20.79], [-1.97, 0.06, 20.79], [-3.95, 2.06, 20.79], [-2.09, -2.08, 20.79], [-5.99, 0.06, 20.79], [-3.97, -1.97, 20.79], [-4.03, -0.01, 22.83], [-5.99, -1.96, 22.8], [-8.05, 0.0, 22.79], [-1.96, -1.95, 22.79], [-2.05, 1.96, 24.97], [-1.92, 0.04, 24.87], [-3.98, 2.1, 24.86], [-6.05, 2.0, 24.63], [-5.97, 0.13, 24.86], [-3.9, -1.95, 24.86], [-5.98, -1.95, 26.82], [-3.99, -3.97, 26.59], [-5.96, -1.92, 40.94], [-3.94, 0.09, 41.09], [-3.94, 0.09, 38.13], [-5.96, -1.93, 38.1], [-5.96, -1.93, 35.21], [-3.94, 0.08, 35.21], [-3.94, 0.08, 32.3], [-5.96, -1.93, 32.31], [-5.96, -1.93, 29.11], [-3.94, 0.08, 29.31], [-1.93, -1.92, 40.94], [-7.96, 0.09, 41.09], [-7.96, 0.09, 38.13], [-5.95, 2.1, 38.1], [-5.94, 2.1, 35.21], [-7.96, 0.08, 35.21], [-7.96, 0.08, 32.36], [-5.94, 2.1, 32.37], [-5.94, 2.1, 29.65], [-7.96, 0.09, 29.55]], "largest_force_eV_per_A": 0.05}, "notes_on_the_results": {"warnings": ["KNbO₃'s bare levels, and so the dipole, are those of its partly filled plane, and may be far from a real surface's. So may the line-up, where the crystals hardly bond.", "The Fermi level has reached r²SCAN's own conduction band, whose carriers hold it back, so the barriers are less sure. The edges are read just behind the relaxed atoms.", "A negative barrier's size isn't reliable, since the edges were corrected after the charge had settled, and the k-mesh misses the band's extremum. It means that there is little or no barrier, and that the other is about the gap.", "ErAs has few states at its Fermi level, which its faces, strain or doping can therefore move, and it's calculated without spin–orbit coupling."]}, "run_times": ["structure search with the learned potential PET-MAD and D3 (70 atoms): 109 s on 16 vCPUs (AMD EPYC).", "r²SCAN+rVV10 potentials and edges of a bulk crystal in our DFT code (5 atoms): 8 s on 16 vCPUs (Intel Xeon).", "HSE06 band edges of a bulk crystal in our DFT code (5 atoms): 6 s on 16 vCPUs (AMD EPYC).", "r²SCAN+rVV10 relaxation of a slab in our DFT code, 3 runs (20 to 70 atoms): 47 to 224 s each on 16 vCPUs (Intel Xeon).", "r²SCAN+rVV10 single point of a slab in our DFT code, 3 runs (20 to 70 atoms): 55 to 310 s each on 16 vCPUs (Intel Xeon)."]}